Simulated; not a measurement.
{"reaction": "Al(CH3)2Cl + H2O2 → Al(CH3)2(OOH) + HCl", "what": "Protolysis in the gas: the OOH of H2O2 takes the place of Cl on Al, and that leaves with its H.", "about": "One reaction of two uncharged molecules in the gas. The first is a precursor for atomic layer or chemical vapour deposition, a fragment of one or the product of its earlier exchanges, and the other a co-reactant, etchant, by-product or radical that it may meet. Such reactions run where doses overlap, and are only analogues of those on a surface. The reaction was listed by rule, so the same pair may react faster in another way, and its molecules may never have been made. Each is taken as a monomer, though some, such as BH3 and many of Al's, dimerise. Formulas show which atoms are joined, and no multiple bonds.", "method": {"program": "PySCF 2.15.1, in Gaussian basis sets with density fitting. Elements beyond Kr have scalar-relativistic core potentials, and lighter ones no relativity.", "search": "The learned potential OrbMol-v2 searched each molecule's shapes, conformers and spins. It sought the path from random guesses with the bonds half made, and by drawing the free molecules together, and followed each saddle down on both sides. Isomers of one complex are taken to interconvert freely.", "structures": "The lowest few forms of each molecule and the lowest path's saddles were relaxed in ωB97X-D3(BJ), in def2-TZVP with def2-SVP on C and H. So were that path's intermediates, and the reactants' complex and the deepest one where the potential binds them by over 34 kJ/mol, in one whole spin. That functional also gave the harmonic vibrations (by finite differences), the dipoles, the Mayer bond orders and the Hirshfeld charges, whose free atoms are spherical, spin-restricted Hartree–Fock ones.", "energies": "Single points on those structures in def2-TZVPD, with no counterpoise correction. ωB97M-V is the main method, and each molecule has the spin that is lowest in it. Open shells are unrestricted, and so is a singlet saddle, pair's complex or molecule with a partly filled d shell, where ωB97X-D3(BJ) finds that lower. Those states were tested for stability only in that functional, from which the others start. The d⁰ molecules of Cr, Ru and Os were tested too, unless a doubt says otherwise, but are taken as open shells only where all four functionals prefer that by 8 kJ/mol or more, since exact exchange favours it. Other singlet molecules are restricted and untested. r²SCAN has no exact exchange, and usually puts barriers too low. Spin–orbit coupling is left out, but for the levels of free O, OH and halogen atoms, which are from separate first-order PBE0 runs in our DFT code.", "CCSD(T)": "On restricted Hartree–Fock orbitals with a frozen core, in def2-TZVPP, plus MP2's change on going to def2-QZVPP. It isn't extrapolated to a complete basis. Transition metals' outer s and p shells, and the d shells of Ga to Br and In to I, are correlated in these valence bases with no counterpoise correction, which overbinds their saddles and complexes (by up to 26 kJ/mol, or 39%, in a few tests in MP2).", "thermal_terms": "Ideal gases at 1 bar, of rigid rotors with unscaled harmonic vibrations, each in one conformer. The entropy of modes under about 100 cm⁻¹ is damped by Grimme's formula. All the methods share these terms.", "rates": "Transition-state theory from the free reactants over each saddle, with Eckart's tunnelling. That is in series with their meeting, as hard spheres 5 Å across, and with the products' parting, by detailed balance with such a meeting (or for a single product, with its falling apart at kT/h). They're forward rates, in the limit of high pressure, with any complex in a steady state. An error of 10 kJ/mol changes one eightfold at 300 °C. The shared entropies' error can be tenfold too, and isn't in the spread."}, "known_errors": ["Against measurements on small molecules, ωB97M-V missed three of our five marks. Its reaction enthalpies are off by 7 kJ/mol on average (8%) in 27 cases with no transition metal, which passed, and by 20 (24%) in 14 with one, which missed. Its 16 rates of abstraction are off threefold on average, which passed. Its 12 other rates are off twentyfold, and their changes between like cases by 106%, which missed. The worst are its only two of transition metals: Ti(NMe2)4 with NH3 is ten million times too slow, for no known reason, and Fe(CO)4 with H2, which changes spin, 20,000 times too fast. Its 20 activation energies are off by 7 kJ/mol (42%), which missed. In that order CCSD(T), which lacks that Ti case, is off by 6%, 16%, elevenfold, eightfold and 21%. Four more cases have no calculated rate. Nearly all the rates are of silanes and germanes, and none is of Mo, W, Ru, Rh or Ir, nor of an exchange between centres, a silylation, an addition to an oxo or a transfer of O.", "In 47 random cases with a rate, most of them small, a separate search from other random starts gave one over ten times higher in 1 (2%), by 300,000 times, and over ten times lower in 2.", "DFT refines only the potential's lowest saddle for a stage, unless that fails. "], "molecules": {"Al(CH3)2Cl": {"spin": "singlet", "reacting_bonds": ["Al–Cl 2.11 Å, order 1.14"], "charges_e": ["Al +0.58"], "dipole_D": 2.18, "symmetry_number": 2}, "H2O2": {"spin": "singlet", "reacting_bonds": ["H–O 0.97 Å, order 0.98"], "dipole_D": 1.85, "symmetry_number": 2}, "Al(CH3)2(OOH)": {"spin": "singlet", "reacting_bonds": ["Al–O 1.80 Å, order 0.80; summed over that group's 2 donor atoms, 1.28"], "charges_e": ["Al +0.55"], "dipole_D": 1.83, "symmetry_number": 1}, "HCl": {"spin": "singlet", "reacting_bonds": ["H–Cl 1.28 Å, order 0.99"], "dipole_D": 1.26, "symmetry_number": 1}}, "reaction_enthalpy_at_298_K_kJ_mol": {"ωB97M-V": 16.8, "PW6B95-D3(BJ)": 16.9, "PBE0-D3(BJ)": 24.3, "r²SCAN-D4": 13.8, "CCSD(T)": 11.6, "range": "12.7 kJ/mol, 76% of their mean size", "signs": "agree"}, "of_which_zero_point_kJ_mol": -8.9, "reaction_entropy_at_298_K_J_mol_K": -24.6, "ωB97M-V_reaction_free_energy_at_1_bar_kJ_mol": {"100 °C": 25.9, "200 °C": 28.1, "300 °C": 30.0, "400 °C": 31.8}, "paths": [{"whole_spin": "singlet", "tries": 64, "path": "The lowest found. A lower one may exist.", "stages": [{"no_barrier": "On the potential the free products can fall together into the reactants' complex with no barrier. ωB97X-D3(BJ) single points at 20 places on that approach, from +20 to -109 kJ/mol over those molecules in their lowest spins, show none over 4 kJ/mol, though one between two of them wouldn't show, and that functional and basis tend to bind more than ωB97M-V does."}], "lowest_complexes_found": [{"what": "the reactants' complex", "enthalpy_over_the_free_reactants_at_298_K_kJ_mol": {"ωB97M-V": -83.6, "PW6B95-D3(BJ)": -80.7, "PBE0-D3(BJ)": -82.9, "r²SCAN-D4": -88.0, "range": "7.3 kJ/mol, 9% of their mean size", "signs": "agree"}, "entropy_at_298_K_J_mol_K": -164.7, "parting": ["Al–Cl 2.18 Å, order 0.95", "H–O 0.99 Å, order 0.91"], "forming": ["Al–O 2.02 Å, order 0.45; summed over that group's 2 donor atoms, 0.49", "H–Cl 2.21 Å, order 0.11"], "charge_on_the_first_reactants_atoms_e": -0.2}]}], "rates": {"no_saddle": "The methods enter only by the reaction's free energy, so their agreement says nothing of the rate's error.", "°C": [100, 200, 300, 400], "log10_rate_constant_cm3_per_molecule_and_s": {"ωB97M-V": [-13.0, -12.4, -12.0, -11.7], "PW6B95-D3(BJ)": [-13.0, -12.4, -12.0, -11.7], "PBE0-D3(BJ)": [-14.0, -13.2, -12.7, -12.3], "r²SCAN-D4": [-12.6, -12.1, -11.7, -11.5], "CCSD(T)": [-12.3, -11.8, -11.5, -11.3], "range": [1.7, 1.4, 1.2, 1.0]}, "ωB97M-V_log10_chance_per_collision": [-3.6, -3.1, -2.7, -2.5], "ωB97M-V_limited_at_300_°C_by": "the products' parting, so this is only a ceiling, and the need to line up can make the real rate far lower"}, "run_times": ["search over shapes, conformers and spins, with the learned potential OrbMol-v2, 4 runs (2 to 12 atoms): 10 to 28 s each on 4 vCPUs (AMD EPYC).", "ωB97X-D3(BJ) relaxations and vibrations, and single points in four functionals, in PySCF, 3 runs (2 to 10 atoms): 8 to 141 s each on 4 vCPUs (AMD EPYC).", "ωB97X-D3(BJ) relaxations and vibrations, and single points in four functionals, in PySCF (12 atoms): 241 s on 8 vCPUs (AMD EPYC).", "search for a reaction's path, with the learned potential OrbMol-v2 (14 atoms): 394 s on 16 vCPUs (AMD EPYC).", "ωB97X-D3(BJ) single points along a path, in PySCF (14 atoms): 201 s on 8 vCPUs (Intel Xeon).", "ωB97X-D3(BJ) relaxation of a complex, its vibrations, and single points in four functionals, in PySCF (14 atoms): 354 s on 8 vCPUs (AMD EPYC).", "CCSD(T) in a triple-zeta basis, and MP2 in that and a quadruple-zeta one, in PySCF, 2 runs (10 to 12 atoms): 167 to 641 s each on 8 vCPUs (AMD EPYC).", "CCSD(T) in a triple-zeta basis, and MP2 in that and a quadruple-zeta one, in PySCF, 2 runs (2 to 4 atoms): 4 to 10 s each on 4 vCPUs (AMD EPYC)."]}